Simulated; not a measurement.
{"formula": "Rb2AsH", "space_group": "Cmcm", "property": "Bader charges", "method": {"name": "r²SCAN+rVV10, with Bader's analysis of the density", "program": "our DFT code", "known_error": "In our tests on over 100 crystals, our DFT code's and VASP's mean charges of an element differed by 0.01 e in the median, and by about 0.3 e at most, in perchlorates, where our DFT code's match a calculation with all the electrons."}, "notes": ["A Bader charge is not an oxidation state: in a salt it's usually smaller, and in an alloy it also counts how the atoms share the space.", "Our own script averages the atoms' charges, and gives any maximum of the density on a bond between two like atoms of a non-metal or metalloid to those atoms.", "The remaining notes are on the crystal's structure and ground state.", "The gap in r²SCAN+rVV10 is typically 20 to 30% too narrow, by our tests."], "structure": {"cell": {"a": 8.435, "b": 7.905, "c": 8.433}, "sites": [["Rb", "8e", 0.2493, 0, 0], ["As", "4c", 0, 0.2528, 0.25], ["H", "4c", 0, 0.0576, 0.25]], "relaxed_in": "r²SCAN+rVV10", "starting_structure": "a guess, made by putting other elements into another crystal's structure, and relaxing or resizing it with learned potentials"}, "values": {"mean_charges_e": {"Rb": 0.74, "As": -1.09, "H": -0.4}, "mean_basin_volumes_Å3": {"Rb": 32.9, "As": 52.7, "H": 11.6}}, "ground_state": {"method": "r²SCAN+rVV10", "program": "our DFT code", "energy_above_hull_meV_per_atom": 0, "magnetic_order": "none"}, "notes_on_the_results": {"notes": ["The basins leave out 7% of the cell, where the density is under 0.001 electrons per bohr³."]}, "run_times": {"this_property": ["Our DFT code, r²SCAN+rVV10 single point with Bader charges (8 atoms, 150 k-points): 34 s on 4 vCPUs (Intel Xeon)."]}}